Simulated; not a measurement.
{"formula": "RaNb5O8", "space_group": "P4/m", "property": "plasma frequency and Fermi velocity", "method": {"name": "r²SCAN", "program": "The DFT code and BoltzTraP2 26.3.1", "known_error": "In our tests on 28 metals, its plasma frequencies missed the measured ones by 13% in the median and were mostly too high, most of all in the magnets Fe and FeSn, at 1.7 and 2.6 times the measured."}, "notes": ["BoltzTraP2 interpolated the bands from 156 irreducible k-points. The sums over the Fermi surface are at 300 K, without spin–orbit coupling. The plasma frequency is Drude's, unscreened. All electrons are taken to have one mean free path λ, which isn't calculated. Correlations that make electrons heavier are left out.", "The remaining notes are on the crystal's structure and ground state.", "Nearly all the compounds of Ra from which the hull is built are copies of like elements' compounds, so a missing competing phase is likelier than usual."], "values": {"plasma_frequency_eV": 2.27, "rms_fermi_velocity_1e5_m_per_s": 4.35, "resistivity_times_mean_free_path_1e-16_ohm_m2": 42.9, "lowest_plasma_frequency_eV": 2.03, "highest_plasma_frequency_eV": 2.69, "resistivity_times_mean_free_path_along_best_axis_1e-16_ohm_m2": 36.3, "resistivity_times_mean_free_path_along_worst_axis_1e-16_ohm_m2": 47.1}, "structure": {"cell": {"a": 6.664, "c": 4.127}, "sites": [["Ra", "1a", 0, 0, 0], ["Nb", "1c", 0.5, 0.5, 0], ["Nb", "4k", 0.2132, 0.402, 0.5], ["O", "4j", 0.2063, 0.3883, 0], ["O", "4k", 0.0999, 0.6944, 0.5]], "relaxed_in": "r²SCAN", "starting_structure": "a guess, made by putting other elements into another crystal's structure, with its cell estimated from like compounds, by learned potentials and a fit to DFT's volumes"}, "ground_state": {"method": "r²SCAN", "program": "dft", "energy_above_hull_meV_per_atom": 0, "magnetic_order": "none"}, "notes_on_the_results": {"notes": ["The plasma frequency is 2.03 eV in the ab plane and 2.69 along c, with a root mean square of 2.27. On their own k-mesh, these sums have 0.14 states per eV and atom at the Fermi level.", "The resistivity times λ is 47.1 × 10⁻¹⁶ Ω m² in the ab plane and 36.3 along c, with a harmonic mean of 42.9."]}, "run_times": {"this_property": ["r²SCAN single point with band energies, 3 runs (14 atoms, 250 k-points): from 9 s (bands at 63 k-points) to 19 s (bands at 320 k-points) on 16 vCPUs (Intel Xeon), summing to 41 s.", "BoltzTraP2, band interpolation and Boltzmann transport, 2 runs (14 atoms, 4 bands): 2 s (63 irreducible k-points) and 4 s (156 irreducible k-points) on 4 vCPUs (AMD EPYC).", "Together these used 11 vCPU-minutes."]}}